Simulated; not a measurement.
{"material": "P6₃/mmc InSe(0001) on P4₃2₁2 ZnP₂(001)", "family": "junctions of semiconductors and insulators", "design": {"substrate": "ZnP2", "film": "InSe", "fit": 1}, "method": "One abrupt interface between two stoichiometric slabs in vacuum, at 0 K, with the film strained to the substrate. Indices are on the axes of each space group's standard setting. Each crystal was relaxed beforehand in r²SCAN+rVV10 in VASP. The learned potential PET-MAD ranked its faces and endings, and with D3 chose the arrangement, and but for magnetic metals and some other magnets set the film's thinning and inner displacements and each slab's far face, which DFT holds as they are. r²SCAN+rVV10 in our DFT code (PAW, 480 eV, dipole correction) relaxed up to 6 Å on each side of the interface, and the same atoms of each slab alone, for up to three pairs of endings. The values are those of the pair with the highest work of separation less the cost of its two cuts, which is the potential's less what the bare slabs gain in DFT. Band edges are those of the unstrained bulk crystals in HSE06, plus any spin–orbit shift from r²SCAN in VASP, lined up by the atoms' potentials in each slab's middle, and followed to the interface along any field there.", "check_against_measurements": {"summary": "The valence offsets were compared with published measurements on 103 pairs, whatever face was measured, and the conduction offsets on 40, many of them derived from measured gaps. They were 0.91 and 0.93 eV off (root mean square). Half of the valence offsets were within 0.38 eV, but 19 missed by over 1 eV, and the worst by 3.9 eV. Sorted afterwards, those with a face that is said to be made neutral by a partly filled plane, or with a warning of a field, did no better than predicting no change, and those with a gap of over 6 eV were about 1.2 eV off. The work and the dipole are unchecked. About a fifth of the library was added after this comparison: most of its magnets, ordered alloys and semimetals, every crystal of over 24 atoms, and those with Pr, Nd or a noble gas.", "properties": {"valence offset": {"bar": "missed, with a mean error in a change of 0.92 eV, against a bar of 0.35 and 1.76 for predicting no change", "least_change_taken_as_resolved": "0.95 eV"}, "conduction offset": {"bar": "missed, with a mean error in a change of 0.70 eV, against a bar of 0.35 and 1.42 for predicting no change", "least_change_taken_as_resolved": "0.95 eV"}}}, "warnings": ["Nothing tests how far the two crystals would react in time, or whether this interface could be grown. Other faces, endings or oxygen contents can give very different values."], "substrate": {"formula": "ZnP2", "space_group": "P4_32_12", "lattice_lengths_A": [5.037, 5.037, 18.366], "face": "(001)", "cells_in_the_ending": 1, "outer_planes_before_relaxing": "ZnP, P₂ at 1.4 Å, ZnP at 2.7 Å", "on_the_relaxed_bare_face": "each element's outermost atom lies at a depth of 0.0 Å for P and 0.4 Å for Zn", "hse06_gap_eV": 2.12, "r2scan_rvv10_gap_without_spin_orbit_coupling_eV": 1.59, "spin_orbit_coupling_included": true, "bare_ionisation_energy_eV": 5.4, "bare_electron_affinity_eV": 3.27}, "film": {"formula": "InSe", "space_group": "P6_3/mmc", "lattice_lengths_A": [4.026, 4.026, 16.911], "face": "(0001)", "cells_in_the_ending": 1, "outer_planes_before_relaxing": "Se, In at 1.3 Å", "on_the_relaxed_bare_face": "each element's outermost atom lies at a depth of 0.0 Å for Se and 1.3 Å for In", "note": "The lattice lengths are the unstrained crystal's, and the bare levels the strained film's.", "hse06_gap_eV": 1.12, "r2scan_rvv10_gap_without_spin_orbit_coupling_eV": 0.81, "spin_orbit_coupling_included": true, "bare_ionisation_energy_eV": 5.69, "bare_electron_affinity_eV": 4.57}, "fit": "9 cells of InSe(0001) on 5 of ZnP₂(001), with [1-100] along [110], in 126.8 Å² and 228 atoms; the film is strained by +2.2% and −1.7% in the plane and −0.1% along its normal", "values": {"valence_offset_eV": -0.52, "conduction_offset_eV": -1.52, "work_of_separation_J_per_m2": 0.27, "shortest_distance_across_A": 2.9, "interface_dipole_eV": -0.22, "alignment": "staggered (type II), with the lower conduction edge in InSe and the higher valence edge in ZnP₂"}, "standard_errors": {}, "definitions": {"valence_offset_eV": "The film's valence edge less the substrate's.", "conduction_offset_eV": "The film's conduction edge less the substrate's.", "work_of_separation_J_per_m2": "The energy to part the interface into two relaxed slabs, with the film still strained.", "shortest_distance_across_A": "The shortest distance between an atom of the substrate and one of the film.", "interface_dipole_eV": "How far joining raises the film's levels against the substrate's, from where a common vacuum level puts them."}, "search": ["the learned potential PET-MAD, with D3's dispersion, relaxed 32 placings, and has a work of separation of 0.35 J/m² for this one", "ZnP₂ ends, before relaxing and in one cell of its face, in ZnP, P₂ at 1.4 Å, ZnP at 2.7 Å", "InSe ends, before relaxing and in one cell of its face, in Se, In at 1.3 Å"], "other_endings": [], "bonding": "shortest distance across 2.90 Å (Se–Zn, the film's atom first); contacts within 1.17 times their covalent radii and 0.7 Å of both atoms' shortest: none", "structure": {"cell_A": [[5.037, 5.037, 0.0], [-15.11, 10.073, 0.0], [0.0, 0.0, 56.0]], "symbols": "Zn P P P P Zn Zn P P P P Zn Zn P P P P Zn Zn P P P P Zn Zn P P P P Zn Zn P P P P Zn Zn P P P P Zn Zn P P P P Zn Zn P P P P Zn Zn P P P P Zn Zn P P P P Zn Zn P P P P Zn Zn P P P P Zn Zn P P P P Zn Zn P P P P Zn Zn P P P P Zn Zn P P P P Zn Zn P P P P Zn Zn P P P P Zn Zn P P P P Zn Se In In Se Se In In Se Se In In Se Se In In Se Se In In Se Se In In Se Se In In Se Se In In Se Se In In Se Se In In Se Se In In Se Se In In Se Se In In Se Se In In Se Se In In Se Se In In Se Se In In Se Se In In Se Se In In Se Se In In Se Se In In Se Se In In Se Se In In Se Se In In Se Se In In Se Se In In Se Se In In Se", "substrate_atoms": 120, "positions_from_the_learned_potential_A": [[-13.08, 9.44, 7.72], [-6.44, 11.08, 7.31], [-7.44, 12.47, 8.66], [-10.04, 10.11, 8.7], [-9.1, 11.66, 9.9], [-10.77, 8.3, 10.05], [-8.33, 10.75, 11.9], [-11.68, 9.07, 12.06], [-10.11, 9.98, 13.25], [-7.51, 12.5, 13.28], [-5.95, 11.59, 14.48], [-9.3, 13.27, 14.63], [-6.87, 10.85, 16.49], [-13.59, 9.16, 16.65], [-7.65, 12.63, 17.84], [-10.17, 10.03, 17.88], [-11.05, 8.46, 19.07], [-9.39, 11.81, 19.22], [-11.83, 9.37, 21.06], [-8.5, 11.01, 21.21], [-10.07, 10.14, 22.43], [-7.68, 12.68, 22.41], [-9.07, 13.68, 23.71], [-5.76, 12.05, 23.54], [-3.0, 9.44, 7.72], [-1.41, 6.05, 7.31], [-2.4, 7.43, 8.66], [-5.0, 5.07, 8.7], [-4.07, 6.63, 9.9], [-0.7, 8.3, 10.05], [-3.29, 5.72, 11.9], [-1.61, 9.07, 12.06], [-5.08, 4.94, 13.25], [-2.48, 7.46, 13.28], [-0.91, 6.56, 14.48], [-4.26, 8.24, 14.63], [-1.84, 5.81, 16.49], [-3.52, 9.16, 16.65], [-2.61, 7.6, 17.84], [-5.13, 5.0, 17.88], [-0.99, 8.46, 19.07], [-4.35, 6.78, 19.22], [-1.77, 9.38, 21.06], [-3.43, 6.0, 21.19], [-5.0, 5.09, 22.37], [-2.61, 7.65, 22.43], [-4.03, 8.61, 23.73], [-0.72, 7.03, 23.69], [-8.04, 9.44, 7.72], [-6.44, 6.05, 7.31], [-7.44, 7.43, 8.66], [-5.0, 10.11, 8.7], [-9.1, 6.63, 9.9], [-5.73, 8.3, 10.05], [-8.33, 5.72, 11.9], [-6.64, 9.07, 12.06], [-5.08, 9.98, 13.25], [-7.51, 7.46, 13.28], [-5.95, 6.56, 14.48], [-9.3, 8.24, 14.63], [-6.87, 5.81, 16.49], [-8.55, 9.16, 16.65], [-7.65, 7.6, 17.84], [-5.13, 10.03, 17.88], [-6.03, 8.46, 19.08], [-9.38, 6.77, 19.23], [-6.8, 9.34, 21.11], [-8.48, 6.01, 21.24], [-5.0, 10.11, 22.43], [-7.65, 7.64, 22.52], [-9.14, 8.62, 23.74], [-5.68, 6.95, 23.64], [2.03, 4.4, 7.72], [-11.48, 11.08, 7.31], [-12.48, 12.47, 8.66], [0.03, 0.04, 8.7], [0.97, 1.59, 9.9], [-10.77, 13.34, 10.05], [-13.37, 10.75, 11.9], [3.43, 4.04, 12.06], [-10.11, 15.01, 13.25], [-12.55, 12.5, 13.28], [-10.99, 11.59, 14.48], [0.77, 3.2, 14.63], [-11.91, 10.85, 16.49], [1.52, 4.12, 16.65], [2.42, 2.56, 17.84], [4.94, 5.0, 17.88], [-11.07, 13.5, 19.07], [0.69, 1.74, 19.22], [3.24, 4.32, 21.08], [-13.5, 11.04, 21.2], [-15.07, 10.09, 22.36], [2.42, 2.6, 22.49], [0.94, 3.53, 23.74], [-10.75, 12.03, 23.7], [-3.0, 4.4, 7.72], [-1.41, 1.01, 7.31], [-2.4, 2.39, 8.66], [0.03, 5.07, 8.7], [0.97, 6.63, 9.9], [-0.7, 3.27, 10.05], [1.74, 5.72, 11.9], [-1.61, 4.04, 12.06], [-0.04, 4.94, 13.25], [-2.48, 2.42, 13.28], [-0.91, 1.52, 14.48], [-4.26, 3.2, 14.63], [3.2, 5.81, 16.49], [-3.52, 4.12, 16.65], [-2.61, 2.56, 17.84], [-0.1, 5.0, 17.88], [-0.98, 3.42, 19.07], [0.69, 6.77, 19.23], [-1.75, 4.33, 21.09], [1.55, 5.98, 21.24], [-0.0, 5.1, 22.49], [-2.65, 2.61, 22.45], [-4.07, 3.64, 23.72], [-0.69, 1.93, 23.48], [0.67, 0.82, 48.69], [-1.59, 1.36, 47.43], [-1.6, 1.36, 44.63], [0.66, 0.82, 43.37], [-1.61, 1.35, 40.24], [0.65, 0.82, 38.97], [0.65, 0.81, 36.18], [-1.61, 1.35, 34.92], [0.66, 0.82, 31.79], [-1.59, 1.36, 30.58], [-1.55, 1.39, 27.84], [0.62, 0.84, 26.41], [-2.13, 3.62, 48.69], [-4.39, 4.16, 47.43], [-4.4, 4.16, 44.63], [-2.14, 3.62, 43.37], [-4.41, 4.15, 40.24], [-2.15, 3.62, 38.97], [-2.15, 3.61, 36.18], [-4.41, 4.15, 34.92], [-2.14, 3.62, 31.79], [-4.41, 4.15, 30.5], [-4.4, 4.09, 27.64], [-2.07, 3.59, 26.46], [1.79, 4.74, 48.69], [-0.47, 5.28, 47.43], [-0.48, 5.28, 44.63], [1.78, 4.74, 43.37], [-0.49, 5.27, 40.24], [1.77, 4.73, 38.97], [1.77, 4.73, 36.18], [-0.49, 5.27, 34.92], [1.78, 4.74, 31.79], [-0.49, 5.28, 30.55], [-0.47, 5.24, 27.78], [1.84, 4.82, 26.57], [-4.93, 6.42, 48.69], [-7.19, 6.96, 47.43], [-7.2, 6.96, 44.63], [-4.94, 6.42, 43.37], [-7.2, 6.95, 40.24], [-4.94, 6.41, 38.97], [-4.94, 6.41, 36.18], [-7.2, 6.95, 34.92], [-4.94, 6.42, 31.79], [-7.19, 6.95, 30.56], [-7.19, 6.96, 27.8], [-5.03, 6.36, 26.36], [-1.01, 7.54, 48.69], [-3.27, 8.08, 47.43], [-3.28, 8.08, 44.63], [-1.02, 7.54, 43.37], [-3.29, 8.07, 40.24], [-1.03, 7.53, 38.97], [-1.03, 7.53, 36.18], [-3.29, 8.07, 34.92], [-1.02, 7.53, 31.79], [-3.28, 8.06, 30.51], [-3.35, 8.07, 27.66], [-1.08, 7.43, 26.38], [-7.72, 9.22, 48.69], [-9.99, 9.76, 47.43], [-10.0, 9.76, 44.63], [-7.74, 9.22, 43.37], [-10.0, 9.75, 40.24], [-7.74, 9.21, 38.97], [-7.74, 9.21, 36.18], [-10.0, 9.74, 34.92], [-7.73, 9.21, 31.79], [-10.0, 9.75, 30.53], [-9.99, 9.67, 27.7], [-7.63, 9.25, 26.56], [-3.81, 10.34, 48.69], [-6.07, 10.88, 47.43], [-6.08, 10.87, 44.63], [-3.82, 10.34, 43.37], [-6.08, 10.87, 40.24], [-3.82, 10.33, 38.97], [-3.82, 10.33, 36.18], [-6.09, 10.86, 34.92], [-3.82, 10.33, 31.79], [-6.08, 10.88, 30.58], [-6.04, 10.9, 27.84], [-3.82, 10.41, 26.5], [-10.52, 12.02, 48.69], [2.33, 2.48, 47.43], [2.32, 2.48, 44.63], [-10.53, 12.02, 43.37], [2.31, 2.47, 40.24], [-10.54, 12.01, 38.97], [-10.54, 12.0, 36.18], [2.31, 2.47, 34.92], [-10.53, 12.01, 31.79], [2.32, 2.47, 30.53], [2.27, 2.47, 27.73], [-10.62, 11.92, 26.39], [-11.64, 8.1, 48.69], [-8.87, 13.67, 47.43], [-8.88, 13.67, 44.63], [-11.65, 8.1, 43.37], [-8.88, 13.67, 40.24], [-11.66, 8.09, 38.97], [-11.66, 8.09, 36.18], [-8.88, 13.66, 34.92], [-11.65, 8.09, 31.79], [-8.88, 13.66, 30.5], [-8.9, 13.65, 27.63], [-11.65, 8.02, 26.4]], "relaxed_positions_A": [[-13.08, 9.44, 7.72], [-6.44, 11.08, 7.31], [-7.44, 12.47, 8.66], [-10.04, 10.11, 8.7], [-9.1, 11.66, 9.9], [-10.77, 8.3, 10.05], [-8.33, 10.75, 11.9], [-11.68, 9.07, 12.06], [-10.11, 9.98, 13.25], [-7.51, 12.5, 13.28], [-5.95, 11.59, 14.48], [-9.3, 13.27, 14.63], [-6.87, 10.85, 16.49], [-13.59, 9.16, 16.65], [-7.65, 12.63, 17.84], [-10.17, 10.03, 17.88], [-11.07, 8.46, 19.07], [-9.4, 11.82, 19.22], [-11.83, 9.38, 21.07], [-8.5, 11.04, 21.23], [-10.05, 10.13, 22.45], [-7.66, 12.69, 22.45], [-9.03, 13.71, 23.77], [-5.71, 12.06, 23.5], [-3.0, 9.44, 7.72], [-1.41, 6.05, 7.31], [-2.4, 7.43, 8.66], [-5.0, 5.07, 8.7], [-4.07, 6.63, 9.9], [-0.7, 8.3, 10.05], [-3.29, 5.72, 11.9], [-1.61, 9.07, 12.06], [-5.08, 4.94, 13.25], [-2.48, 7.46, 13.28], [-0.91, 6.56, 14.48], [-4.26, 8.24, 14.63], [-1.84, 5.81, 16.49], [-3.52, 9.16, 16.65], [-2.61, 7.6, 17.84], [-5.13, 5.0, 17.88], [-1.0, 8.47, 19.08], [-4.36, 6.78, 19.21], [-1.77, 9.39, 21.07], [-3.44, 6.02, 21.21], [-5.0, 5.09, 22.4], [-2.6, 7.65, 22.46], [-3.99, 8.63, 23.78], [-0.66, 7.04, 23.6], [-8.04, 9.44, 7.72], [-6.44, 6.05, 7.31], [-7.44, 7.43, 8.66], [-5.0, 10.11, 8.7], [-9.1, 6.63, 9.9], [-5.73, 8.3, 10.05], [-8.33, 5.72, 11.9], [-6.64, 9.07, 12.06], [-5.08, 9.98, 13.25], [-7.51, 7.46, 13.28], [-5.95, 6.56, 14.48], [-9.3, 8.24, 14.63], [-6.87, 5.81, 16.49], [-8.55, 9.16, 16.65], [-7.65, 7.6, 17.84], [-5.13, 10.03, 17.88], [-6.04, 8.47, 19.08], [-9.39, 6.78, 19.22], [-6.8, 9.36, 21.1], [-8.49, 6.02, 21.25], [-4.99, 10.1, 22.45], [-7.66, 7.65, 22.51], [-9.1, 8.64, 23.78], [-5.67, 7.01, 23.54], [2.03, 4.4, 7.72], [-11.48, 11.08, 7.31], [-12.48, 12.47, 8.66], [0.03, 0.04, 8.7], [0.97, 1.59, 9.9], [-10.77, 13.34, 10.05], [-13.37, 10.75, 11.9], [3.43, 4.04, 12.06], [-10.11, 15.01, 13.25], [-12.55, 12.5, 13.28], [-10.99, 11.59, 14.48], [0.77, 3.2, 14.63], [-11.91, 10.85, 16.49], [1.52, 4.12, 16.65], [2.42, 2.56, 17.84], [4.94, 5.0, 17.88], [-11.08, 13.5, 19.08], [0.68, 1.75, 19.22], [3.25, 4.33, 21.09], [-13.51, 11.05, 21.22], [-15.06, 10.1, 22.4], [2.43, 2.6, 22.49], [0.99, 3.56, 23.79], [-10.72, 12.06, 23.61], [-3.0, 4.4, 7.72], [-1.41, 1.01, 7.31], [-2.4, 2.39, 8.66], [0.03, 5.07, 8.7], [0.97, 6.63, 9.9], [-0.7, 3.27, 10.05], [1.74, 5.72, 11.9], [-1.61, 4.04, 12.06], [-0.04, 4.94, 13.25], [-2.48, 2.42, 13.28], [-0.91, 1.52, 14.48], [-4.26, 3.2, 14.63], [3.2, 5.81, 16.49], [-3.52, 4.12, 16.65], [-2.61, 2.56, 17.84], [-0.1, 5.0, 17.88], [-1.0, 3.43, 19.08], [0.68, 6.78, 19.23], [-1.75, 4.34, 21.09], [1.55, 6.01, 21.26], [0.02, 5.08, 22.49], [-2.63, 2.62, 22.48], [-4.03, 3.65, 23.77], [-0.66, 1.96, 23.47], [0.69, 0.84, 48.75], [-1.57, 1.38, 47.49], [-1.58, 1.38, 44.69], [0.68, 0.84, 43.43], [-1.58, 1.37, 40.3], [0.68, 0.83, 39.03], [0.68, 0.83, 36.24], [-1.58, 1.37, 34.98], [0.68, 0.83, 31.85], [-1.57, 1.38, 30.63], [-1.53, 1.42, 27.89], [0.65, 0.86, 26.5], [-2.1, 3.64, 48.75], [-4.36, 4.18, 47.49], [-4.38, 4.17, 44.69], [-2.11, 3.64, 43.43], [-4.38, 4.17, 40.3], [-2.12, 3.63, 39.03], [-2.12, 3.63, 36.24], [-4.38, 4.16, 34.98], [-2.11, 3.63, 31.85], [-4.38, 4.16, 30.56], [-4.37, 4.13, 27.73], [-2.06, 3.62, 26.54], [1.81, 4.76, 48.75], [-0.45, 5.3, 47.49], [-0.46, 5.29, 44.69], [1.8, 4.76, 43.43], [-0.46, 5.29, 40.3], [1.8, 4.75, 39.03], [1.8, 4.74, 36.24], [-0.46, 5.28, 34.98], [1.8, 4.75, 31.85], [-0.46, 5.29, 30.61], [-0.44, 5.28, 27.84], [1.86, 4.84, 26.63], [-4.9, 6.44, 48.75], [-7.16, 6.97, 47.49], [-7.17, 6.97, 44.69], [-4.91, 6.43, 43.43], [-7.18, 6.97, 40.3], [-4.92, 6.43, 39.03], [-4.92, 6.42, 36.24], [-7.18, 6.96, 34.98], [-4.91, 6.43, 31.85], [-7.17, 6.97, 30.61], [-7.16, 6.99, 27.85], [-4.97, 6.4, 26.48], [-0.98, 7.55, 48.75], [-3.25, 8.09, 47.49], [-3.26, 8.09, 44.69], [-0.99, 7.55, 43.43], [-3.26, 8.09, 40.3], [-1.0, 7.55, 39.03], [-1.0, 7.54, 36.24], [-3.26, 8.08, 34.98], [-0.99, 7.55, 31.85], [-3.26, 8.08, 30.56], [-3.31, 8.1, 27.73], [-1.04, 7.49, 26.49], [-7.7, 9.23, 48.75], [-9.96, 9.77, 47.49], [-9.97, 9.77, 44.69], [-7.71, 9.23, 43.43], [-9.98, 9.76, 40.3], [-7.72, 9.23, 39.03], [-7.72, 9.22, 36.24], [-9.98, 9.76, 34.98], [-7.71, 9.23, 31.85], [-9.97, 9.76, 30.58], [-9.96, 9.72, 27.78], [-7.63, 9.27, 26.61], [-3.78, 10.35, 48.75], [-6.04, 10.89, 47.49], [-6.05, 10.89, 44.69], [-3.79, 10.35, 43.43], [-6.06, 10.88, 40.3], [-3.8, 10.35, 39.03], [-3.8, 10.34, 36.24], [-6.06, 10.88, 34.98], [-3.79, 10.35, 31.85], [-6.05, 10.89, 30.63], [-6.02, 10.92, 27.89], [-3.79, 10.42, 26.57], [-10.5, 12.03, 48.75], [2.35, 2.5, 47.49], [2.34, 2.5, 44.69], [-10.51, 12.03, 43.43], [2.33, 2.49, 40.3], [-10.52, 12.03, 39.03], [-10.51, 12.02, 36.24], [2.33, 2.48, 34.98], [-10.51, 12.03, 31.85], [2.34, 2.49, 30.58], [2.3, 2.5, 27.79], [-10.57, 11.97, 26.5], [-11.62, 8.11, 48.75], [-8.84, 13.69, 47.49], [-8.85, 13.69, 44.69], [-11.63, 8.11, 43.43], [-8.86, 13.68, 40.3], [-11.63, 8.11, 39.03], [-11.63, 8.1, 36.24], [-8.86, 13.68, 34.98], [-11.63, 8.11, 31.85], [-8.86, 13.68, 30.55], [-8.87, 13.68, 27.71], [-11.63, 8.07, 26.5]], "largest_force_eV_per_A": 0.016}, "run_times": ["structure search with the learned potential PET-MAD and D3 (228 atoms): 314 s on 16 vCPUs (Intel Xeon).", "r²SCAN+rVV10 potentials and edges of a bulk crystal in our DFT code, 2 runs (8 to 24 atoms): 7 to 8 s each on 16 vCPUs (AMD EPYC, Intel Xeon).", "HSE06 band edges of a bulk crystal in our DFT code (24 atoms): 18 s on 60 vCPUs (AMD EPYC).", "HSE06 band edges of a bulk crystal in our DFT code (8 atoms): 14 s on 16 vCPUs (Intel Xeon).", "r²SCAN+rVV10 relaxation of a slab in our DFT code, 3 runs (108 to 228 atoms): 134 to 1,091 s each on 16 vCPUs (Intel Xeon).", "r²SCAN+rVV10 single point of a slab in our DFT code (228 atoms): 394 s on 60 vCPUs (Intel Xeon).", "r²SCAN+rVV10 single point of a slab in our DFT code, 2 runs (108 to 120 atoms): 148 to 235 s each on 16 vCPUs (Intel Xeon)."]}